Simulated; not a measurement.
{"material": "F-43m ZrCoBi(110) on Fm-3m ZrO₂(110)", "family": "junctions of semiconductors and insulators", "design": {"substrate": "ZrO2 Fm-3m", "film": "ZrCoBi", "fit": 1}, "method": "One abrupt interface between two stoichiometric slabs in vacuum, at 0 K, with the film strained to the substrate. Indices are on the axes of each space group's standard setting. Each crystal was relaxed beforehand in r²SCAN+rVV10 in VASP. The learned potential PET-MAD ranked its faces and endings, and with D3 chose the arrangement, and but for magnetic metals and some other magnets set the film's thinning and inner displacements and each slab's far face, which DFT holds as they are. r²SCAN+rVV10 in our DFT code (PAW, 480 eV, dipole correction) relaxed up to 6 Å on each side of the interface, and the same atoms of each slab alone, for up to three pairs of endings. The values are those of the pair with the highest work of separation less the cost of its two cuts, which is the potential's less what the bare slabs gain in DFT. Band edges are those of the unstrained bulk crystals in HSE06, plus any spin–orbit shift from r²SCAN in VASP, lined up by the atoms' potentials in each slab's middle, and followed to the interface along any field there.", "check_against_measurements": {"summary": "The valence offsets were compared with published measurements on 103 pairs, whatever face was measured, and the conduction offsets on 40, many of them derived from measured gaps. They were 0.91 and 0.93 eV off (root mean square). Half of the valence offsets were within 0.38 eV, but 19 missed by over 1 eV, and the worst by 3.9 eV. Sorted afterwards, those with a face that is said to be made neutral by a partly filled plane, or with a warning of a field, did no better than predicting no change, and those with a gap of over 6 eV were about 1.2 eV off. The work and the dipole are unchecked. About a fifth of the library was added after this comparison: most of its magnets, ordered alloys and semimetals, every crystal of over 24 atoms, and those with Pr, Nd or a noble gas.", "properties": {"valence offset": {"bar": "missed, with a mean error in a change of 0.92 eV, against a bar of 0.35 and 1.76 for predicting no change", "least_change_taken_as_resolved": "0.95 eV"}, "conduction offset": {"bar": "missed, with a mean error in a change of 0.70 eV, against a bar of 0.35 and 1.42 for predicting no change", "least_change_taken_as_resolved": "0.95 eV"}}}, "known_limit": "Our DFT code often warns that a k-mesh, which is shifted off Γ, lacks the crystal's symmetry. For 107 bulk crystals with that warning, the HSE06 gaps were within 0.1 eV of VASP's. Its effect on the slabs is untested.", "warnings": ["Nothing tests how far the two crystals would react in time, or whether this interface could be grown. Other faces, endings or oxygen contents can give very different values."], "caution": "Some of these results are doubtful; see the notes after them.", "substrate": {"formula": "ZrO2", "space_group": "Fm-3m", "lattice_lengths_A": [5.081, 5.081, 5.081], "face": "(110)", "cells_in_the_ending": 1, "outer_planes_before_relaxing": "ZrO₂, ZrO₂ at 1.8 Å", "on_the_relaxed_bare_face": "each element's outermost atom lies at a depth of 0.0 Å for O and 0.3 Å for Zr", "hse06_gap_eV": 5.0, "r2scan_rvv10_gap_without_spin_orbit_coupling_eV": 3.89, "spin_orbit_coupling_included": true, "bare_ionisation_energy_eV": 6.54, "bare_electron_affinity_eV": 1.54}, "film": {"formula": "ZrCoBi", "space_group": "F-43m", "lattice_lengths_A": [6.167, 6.167, 6.167], "face": "(110)", "cells_in_the_ending": 1, "outer_planes_before_relaxing": "ZrCoBi, ZrCoBi at 2.2 Å", "on_the_relaxed_bare_face": "each element's outermost atom lies at a depth of 0.0 Å for Bi, 0.4 Å for Zr and 0.4 Å for Co", "note": "The lattice lengths are the unstrained crystal's, and the bare levels the strained film's.", "hse06_gap_eV": 1.3, "r2scan_rvv10_gap_without_spin_orbit_coupling_eV": 1.14, "spin_orbit_coupling_included": true, "bare_ionisation_energy_eV": 4.52, "bare_electron_affinity_eV": 3.22}, "fit": "2 cells of ZrCoBi(110) on 3 of ZrO₂(110), with [001] along [1-1-2], in 54.8 Å² and 165 atoms; the film is strained by +0.9% and +0.9% in the plane and −0.6% along its normal", "values": {"valence_offset_eV": 3.52, "conduction_offset_eV": -0.18, "work_of_separation_J_per_m2": 1.73, "shortest_distance_across_A": 1.95, "interface_dipole_eV": 1.5, "alignment": "straddling (type I), with the lower conduction edge in ZrCoBi and the higher valence edge in ZrCoBi"}, "standard_errors": {}, "definitions": {"valence_offset_eV": "The film's valence edge less the substrate's.", "conduction_offset_eV": "The film's conduction edge less the substrate's.", "work_of_separation_J_per_m2": "The energy to part the interface into two relaxed slabs, with the film still strained.", "shortest_distance_across_A": "The shortest distance between an atom of the substrate and one of the film.", "interface_dipole_eV": "How far joining raises the film's levels against the substrate's, from where a common vacuum level puts them."}, "search": ["the learned potential PET-MAD, with D3's dispersion, relaxed 32 placings, and has a work of separation of 2.05 J/m² for this one", "ZrO₂ ends, before relaxing and in one cell of its face, in ZrO₂, ZrO₂ at 1.8 Å", "ZrCoBi ends, before relaxing and in one cell of its face, in ZrCoBi, ZrCoBi at 2.2 Å"], "other_endings": [], "bonding": "shortest distance across 1.95 Å (Co–O, the film's atom first); contacts within 1.17 times their covalent radii and 0.7 Å of both atoms' shortest: Co–O 3.7 per nm² at 1.95–2.05 Å, Zr–O 5.5 per nm² at 2.11–2.29 Å, Co–Zr 1.8 per nm² at 2.64 Å, Bi–Zr 3.7 per nm² at 2.91–3.23 Å", "structure": {"cell_A": [[3.593, 5.081, 0.0], [-7.185, 5.081, 0.0], [0.0, 0.0, 56.0]], "symbols": "Zr O O Zr O O Zr O O Zr O O Zr O O Zr O O Zr O O Zr O O Zr O O Zr O O Zr O O Zr O O Zr O O Zr O O Zr O O Zr O O Zr O O Zr O O Zr O O Zr O O Zr O O Zr O O Zr O O Zr O O Zr O O Zr O O Zr O O Zr O O Zr O O Zr O O Zr O O Zr O O Zr O O Zr Co Bi Zr Co Bi Zr Co Bi Zr Co Bi Zr Co Bi Zr Co Bi Zr Co Bi Zr Co Bi Zr Co Bi Zr Co Bi Zr Co Bi Zr Co Bi Zr Co Bi Zr Co Bi Zr Co Bi Zr Co Bi Zr Co Bi Zr Co Bi Zr Co Bi Zr Co Bi Zr Co Bi Zr Co Bi", "substrate_atoms": 99, "positions_from_the_learned_potential_A": [[-3.59, 5.08, 7.12], [-1.8, 6.31, 6.86], [-5.39, 3.86, 6.86], [-1.79, 7.62, 8.51], [-3.59, 8.88, 8.69], [-3.59, 6.35, 8.69], [-3.59, 5.08, 10.56], [-1.8, 6.35, 10.49], [-5.39, 3.82, 10.49], [-1.8, 7.62, 12.28], [-3.59, 8.89, 12.28], [-3.59, 6.35, 12.28], [-3.59, 5.08, 14.07], [-1.8, 6.35, 14.07], [-5.39, 3.81, 14.07], [-1.8, 7.62, 15.87], [-3.59, 8.89, 15.87], [-3.59, 6.35, 15.87], [-3.59, 5.08, 17.67], [-1.8, 6.35, 17.67], [-5.39, 3.81, 17.67], [-1.8, 7.62, 19.46], [-3.59, 8.89, 19.46], [-3.59, 6.35, 19.46], [-3.59, 5.11, 21.2], [-1.77, 6.34, 21.25], [-1.83, 8.89, 21.21], [-1.78, 7.68, 22.91], [-3.59, 8.85, 22.99], [-3.35, 6.31, 23.2], [-3.6, 4.94, 24.73], [-1.81, 6.08, 25.53], [-1.68, 8.57, 24.99], [-3.59, 10.16, 7.12], [-5.39, 6.31, 6.86], [1.8, 3.86, 6.86], [-5.39, 7.62, 8.51], [0.0, 3.8, 8.69], [0.0, 1.27, 8.69], [3.59, 5.08, 10.56], [-5.39, 6.35, 10.49], [1.8, 3.82, 10.49], [1.8, 2.54, 12.28], [0.0, 3.81, 12.28], [-0.0, 1.27, 12.28], [0.0, 0.0, 14.07], [-5.39, 6.35, 14.07], [1.8, 3.81, 14.07], [1.8, 2.54, 15.87], [0.0, 3.81, 15.87], [-0.0, 1.27, 15.87], [0.0, 0.0, 17.67], [-5.39, 6.35, 17.67], [1.8, 3.81, 17.67], [1.8, 2.54, 19.46], [0.0, 3.81, 19.46], [-0.0, 1.27, 19.46], [3.53, 5.06, 21.21], [-5.35, 6.31, 21.43], [1.79, 3.81, 21.23], [-5.35, 7.47, 23.27], [0.19, 3.73, 23.2], [-0.25, 1.21, 23.15], [-3.63, 9.95, 24.78], [-5.45, 5.89, 24.55], [-4.64, 8.19, 25.15], [0.0, 5.08, 7.12], [1.8, 6.31, 6.86], [-1.8, 3.86, 6.86], [-1.79, 2.54, 8.51], [-3.59, 3.8, 8.69], [0.0, 6.35, 8.69], [-0.0, 5.08, 10.56], [-1.8, 1.27, 10.49], [-1.8, 3.82, 10.49], [-1.8, 2.54, 12.28], [-3.59, 3.81, 12.28], [-0.0, 6.35, 12.28], [-0.0, 5.08, 14.07], [-1.8, 1.27, 14.07], [-1.8, 3.81, 14.07], [-1.8, 2.54, 15.87], [-3.59, 3.81, 15.87], [-0.0, 6.35, 15.87], [-0.0, 5.08, 17.67], [1.8, 6.35, 17.67], [-1.8, 3.81, 17.67], [-1.8, 2.54, 19.46], [-3.59, 3.81, 19.46], [-0.0, 6.35, 19.46], [0.07, 5.04, 21.18], [1.74, 6.34, 21.23], [-1.72, 3.8, 21.35], [-1.8, 2.55, 23.0], [-3.69, 3.83, 22.93], [-0.04, 6.37, 23.23], [-0.25, 4.98, 24.83], [1.68, 5.68, 25.32], [-1.94, 3.64, 24.7], [1.58, 5.36, 48.78], [-1.1, 5.36, 48.71], [-0.21, 2.81, 49.14], [-1.97, 4.13, 46.83], [-1.12, 1.53, 46.79], [-0.17, 6.68, 46.69], [1.6, 5.37, 44.58], [-1.09, 5.38, 44.58], [-0.19, 2.83, 44.62], [-1.99, 4.11, 42.45], [-1.09, 1.57, 42.45], [-0.19, 6.65, 42.45], [1.6, 5.38, 40.28], [-1.09, 5.38, 40.28], [-0.19, 2.84, 40.28], [-1.99, 4.11, 38.11], [-1.09, 1.57, 38.11], [-0.19, 6.65, 38.11], [1.6, 5.38, 35.95], [-1.09, 5.38, 35.95], [-0.19, 2.84, 35.95], [-1.99, 4.11, 33.78], [-1.09, 1.57, 33.78], [-0.19, 6.65, 33.78], [1.61, 5.37, 31.59], [-1.08, 5.38, 31.62], [-0.19, 2.85, 31.65], [-1.92, 4.09, 29.46], [-1.07, 1.58, 29.49], [-0.22, 6.71, 29.47], [1.58, 5.4, 27.38], [-1.1, 5.43, 27.31], [-0.08, 2.8, 27.23], [-2.01, 7.9, 48.78], [-4.7, 7.9, 48.71], [-3.8, 5.35, 49.14], [-5.57, 6.67, 46.83], [-4.71, 4.07, 46.79], [-3.76, 9.22, 46.69], [-2.0, 7.91, 44.58], [-4.68, 7.92, 44.58], [-3.79, 5.37, 44.62], [-5.58, 6.65, 42.45], [-4.68, 4.11, 42.45], [-3.78, 9.19, 42.45], [-1.99, 7.92, 40.28], [-4.68, 7.92, 40.28], [-3.78, 5.38, 40.28], [-5.58, 6.65, 38.11], [-4.68, 4.11, 38.11], [-3.78, 9.19, 38.11], [-1.99, 7.92, 35.95], [-4.68, 7.92, 35.95], [-3.78, 5.38, 35.95], [-5.58, 6.65, 33.78], [-4.68, 4.11, 33.78], [-3.78, 9.19, 33.78], [-2.0, 7.92, 31.63], [-4.69, 7.93, 31.61], [-3.77, 5.39, 31.64], [-5.61, 6.72, 29.51], [-4.7, 4.08, 29.56], [-3.71, 9.18, 29.4], [-1.93, 7.85, 26.93], [-4.47, 8.16, 27.06], [-3.84, 5.44, 27.57]], "relaxed_positions_A": [[-3.59, 5.08, 7.12], [-1.8, 6.31, 6.86], [-5.39, 3.86, 6.86], [-1.79, 7.62, 8.51], [-3.59, 8.88, 8.69], [-3.59, 6.35, 8.69], [-3.59, 5.08, 10.56], [-1.8, 6.35, 10.49], [-5.39, 3.82, 10.49], [-1.8, 7.62, 12.28], [-3.59, 8.89, 12.28], [-3.59, 6.35, 12.28], [-3.59, 5.08, 14.07], [-1.8, 6.35, 14.07], [-5.39, 3.81, 14.07], [-1.8, 7.62, 15.87], [-3.59, 8.89, 15.87], [-3.59, 6.35, 15.87], [-3.59, 5.08, 17.67], [-1.8, 6.35, 17.67], [-5.39, 3.81, 17.67], [-1.8, 7.62, 19.46], [-3.59, 8.89, 19.46], [-3.59, 6.35, 19.46], [-3.59, 5.12, 21.25], [-1.77, 6.33, 21.22], [-1.84, 8.88, 21.2], [-1.78, 7.67, 22.93], [-3.59, 8.84, 22.98], [-3.35, 6.28, 23.17], [-3.6, 4.9, 24.73], [-1.84, 6.03, 25.51], [-1.67, 8.5, 24.95], [-3.59, 10.16, 7.12], [-5.39, 6.31, 6.86], [1.8, 3.86, 6.86], [-5.39, 7.62, 8.51], [0.0, 3.8, 8.69], [0.0, 1.27, 8.69], [3.59, 5.08, 10.56], [-5.39, 6.35, 10.49], [1.8, 3.82, 10.49], [1.8, 2.54, 12.28], [0.0, 3.81, 12.28], [0.0, 1.27, 12.28], [0.0, 0.0, 14.07], [-5.39, 6.35, 14.07], [1.8, 3.81, 14.07], [1.8, 2.54, 15.87], [0.0, 3.81, 15.87], [0.0, 1.27, 15.87], [0.0, 0.0, 17.67], [-5.39, 6.35, 17.67], [1.8, 3.81, 17.67], [1.8, 2.54, 19.46], [0.0, 3.81, 19.46], [0.0, 1.27, 19.46], [3.54, 5.06, 21.26], [-5.35, 6.31, 21.38], [1.79, 3.8, 21.21], [-5.36, 7.46, 23.29], [0.17, 3.73, 23.16], [-0.24, 1.2, 23.13], [-3.64, 9.91, 24.81], [-5.44, 5.84, 24.51], [-4.75, 8.19, 25.1], [0.0, 5.08, 7.12], [1.8, 6.31, 6.86], [-1.8, 3.86, 6.86], [-1.79, 2.54, 8.51], [-3.59, 3.8, 8.69], [0.0, 6.35, 8.69], [-0.0, 5.08, 10.56], [-1.8, 1.27, 10.49], [-1.8, 3.82, 10.49], [-1.8, 2.54, 12.28], [-3.59, 3.81, 12.28], [0.0, 6.35, 12.28], [0.0, 5.08, 14.07], [-1.8, 1.27, 14.07], [-1.8, 3.81, 14.07], [-1.8, 2.54, 15.87], [-3.59, 3.81, 15.87], [0.0, 6.35, 15.87], [0.0, 5.08, 17.67], [1.8, 6.35, 17.67], [-1.8, 3.81, 17.67], [-1.8, 2.54, 19.46], [-3.59, 3.81, 19.46], [0.0, 6.35, 19.46], [0.06, 5.02, 21.26], [1.74, 6.33, 21.21], [-1.72, 3.78, 21.33], [-1.81, 2.52, 23.02], [-3.68, 3.8, 22.9], [-0.06, 6.33, 23.2], [-0.24, 4.96, 24.86], [1.68, 5.68, 25.27], [-1.93, 3.61, 24.69], [1.6, 5.4, 48.82], [-1.08, 5.41, 48.76], [-0.19, 2.85, 49.19], [-1.96, 4.18, 46.88], [-1.1, 1.58, 46.84], [-0.15, 6.73, 46.74], [1.61, 5.41, 44.62], [-1.07, 5.42, 44.63], [-0.18, 2.88, 44.67], [-1.97, 4.15, 42.5], [-1.07, 1.61, 42.49], [-0.17, 6.7, 42.49], [1.62, 5.42, 40.33], [-1.07, 5.42, 40.33], [-0.17, 2.89, 40.33], [-1.97, 4.15, 38.16], [-1.07, 1.61, 38.16], [-0.17, 6.7, 38.16], [1.62, 5.42, 35.99], [-1.07, 5.42, 35.99], [-0.17, 2.89, 35.99], [-1.97, 4.15, 33.83], [-1.07, 1.61, 33.83], [-0.17, 6.7, 33.83], [1.63, 5.42, 31.61], [-1.06, 5.41, 31.65], [-0.18, 2.9, 31.7], [-1.91, 4.12, 29.52], [-1.07, 1.61, 29.53], [-0.22, 6.74, 29.46], [1.59, 5.43, 27.39], [-1.09, 5.42, 27.32], [-0.08, 2.8, 27.24], [-1.99, 7.94, 48.82], [-4.68, 7.95, 48.76], [-3.79, 5.39, 49.19], [-5.55, 6.72, 46.88], [-4.69, 4.12, 46.84], [-3.74, 9.27, 46.74], [-1.98, 7.95, 44.62], [-4.67, 7.96, 44.63], [-3.77, 5.42, 44.67], [-5.56, 6.69, 42.5], [-4.66, 4.15, 42.49], [-3.76, 9.24, 42.49], [-1.97, 7.96, 40.33], [-4.66, 7.96, 40.33], [-3.76, 5.43, 40.33], [-5.56, 6.69, 38.16], [-4.66, 4.15, 38.16], [-3.76, 9.24, 38.16], [-1.97, 7.96, 35.99], [-4.66, 7.96, 35.99], [-3.76, 5.43, 35.99], [-5.56, 6.69, 33.83], [-4.66, 4.15, 33.83], [-3.76, 9.24, 33.83], [-1.97, 7.96, 31.67], [-4.68, 7.97, 31.63], [-3.75, 5.42, 31.67], [-5.6, 6.76, 29.57], [-4.68, 4.12, 29.61], [-3.69, 9.21, 29.41], [-1.93, 7.82, 26.93], [-4.47, 8.21, 27.03], [-3.88, 5.43, 27.58]], "largest_force_eV_per_A": 0.053}, "notes_on_the_results": {"warnings": ["Alone, the slab of ZrCoBi has states deep in its gap, as a face that isn't fully reconstructed does. Its bare levels, the dipole and the work may therefore be far from a real surface's, and so may the line-up where the crystals hardly bond."]}, "run_times": ["structure search with the learned potential PET-MAD and D3 (165 atoms): 505 s on 16 vCPUs (AMD EPYC).", "r²SCAN+rVV10 potentials and edges of a bulk crystal in our DFT code, 2 runs (3 atoms): 3 to 6 s each on 16 vCPUs (AMD EPYC).", "HSE06 band edges of a bulk crystal in our DFT code, 2 runs (3 atoms): 7 to 12 s each on 16 vCPUs (Intel Xeon).", "r²SCAN+rVV10 relaxation of a slab in our DFT code, 3 runs (66 to 165 atoms): 154 to 1,133 s each on 16 vCPUs (Intel Xeon).", "r²SCAN+rVV10 single point of a slab in our DFT code, 3 runs (66 to 165 atoms): 83 to 509 s each on 16 vCPUs (Intel Xeon)."]}